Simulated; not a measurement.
{"material": "Pm-3m ScPd₃(100) on Pa-3 RuS₂(100)", "family": "metals on semiconductors and insulators", "design": {"substrate": "RuS2", "film": "ScPd3", "fit": 1}, "method": "One abrupt interface between two stoichiometric slabs in vacuum, at 0 K, with the film strained to the substrate. Indices are on the axes of each space group's standard setting. Each crystal was relaxed beforehand in r²SCAN+rVV10 in VASP. The learned potential PET-MAD ranked its faces and endings, and with D3 chose the arrangement, and but for magnetic metals and some other magnets set the film's thinning and inner displacements and each slab's far face, which DFT holds as they are. r²SCAN+rVV10 in our DFT code (PAW, 480 eV, dipole correction) relaxed up to 6 Å on each side of the interface, and the same atoms of each slab alone, for up to three pairs of endings. The values are those of the pair with the highest work of separation less the cost of its two cuts, which is the potential's less what the bare slabs gain in DFT. Band edges are those of the unstrained bulk crystals in HSE06, plus any spin–orbit shift from r²SCAN in VASP, lined up by the atoms' potentials in each slab's middle, and followed to the interface along any field there.", "check_against_measurements": {"summary": "The barriers were compared with published measurements on 249 pairs, whatever face was measured and with a pair's two barriers related by its measured gap, and were 0.45 eV off for electrons and 0.53 for holes (root mean square), with the largest misses on wide gaps. Their differences between two substrates under one metal beat predicting none, though for electrons only narrowly without the gaps of over 5 eV, but those between two metals on one substrate didn't: they were 0.44 eV off against 0.38, though 70% of those measured at 0.2 eV or more had the right sign. The works were compared with those of 62 pairs, mostly from liquid drops on ceramics or glass and then raised by 28% (the median by which the solid metals' calculated surface energies exceed their liquids' measured surface tensions), and were 0.76 J/m² too high on average, most of all on nitrides, SiC and diamond, and their differences were worse than predicting none (1.04 against 0.54 J/m²). The dipole is unchecked. Where two metals' barriers were calculated to differ by 0.65 eV or more, the measured difference was typically a third of that, so a ranking of metals is the calculation's, and may not hold in real contacts. The 25 electron barriers that were calculated at 0.6 eV or less, with 1.5 eV or more for holes, were 0.5 eV too low on average. About a fifth of the library was added after this comparison: most of its magnets, ordered alloys and semimetals, every crystal of over 24 atoms, and those with Pr, Nd or a noble gas. Eleven electron barriers with those metals, seven of them Cr's, were then 0.77 eV off, or 0.43 without Cr on BN, which was 2.2 eV too low. Three more were stopped unfinished.", "properties": {"electron barrier": {"bar": "missed, with an error in a change of substrate of 0.63 eV, against a bar of 0.40 and 1.31 for predicting no change", "least_change_taken_as_resolved": "0.65 eV"}, "hole barrier": {"bar": "missed, with an error in a change of substrate of 0.80 eV, against a bar of 0.40 and 1.71 for predicting no change", "least_change_taken_as_resolved": "0.8 eV"}}, "failed": {"a barrier's change between two metals on one substrate": "an error of 0.44 eV, against a bar of 0.40 and 0.38 for predicting no change", "work of separation": "an error in a change of 1.04 J/m², against a bar of 0.45 and 0.54 for predicting no change"}}, "known_limit": "Against measurements of liquid metals on crystals with a gap, this method's works of separation did worse than predicting no change. They are those of ideal, clean faces, and can be many times the measured ones, above all on diamond, SiC and nitrides.", "warnings": ["Nothing tests how far the two crystals would react in time, or whether this interface could be grown. Other faces, endings or oxygen contents can give very different values."], "caution": "Some of these results are doubtful; see the notes after them.", "substrate": {"formula": "RuS2", "space_group": "Pa-3", "lattice_lengths_A": [5.618, 5.618, 5.618], "face": "(100)", "cells_in_the_ending": 1, "outer_planes_before_relaxing": "S₂, Ru₂ at 0.6 Å, S₂ at 1.3 Å, S₂ at 2.8 Å", "on_the_relaxed_bare_face": "each element's outermost atom lies at a depth of 0.0 Å for S and 0.7 Å for Ru", "hse06_gap_eV": 1.75, "r2scan_rvv10_gap_without_spin_orbit_coupling_eV": 0.89, "spin_orbit_coupling_included": true, "bare_ionisation_energy_eV": 6.11, "bare_electron_affinity_eV": 4.36}, "film": {"formula": "ScPd3", "space_group": "Pm-3m", "lattice_lengths_A": [3.966, 3.966, 3.966], "face": "(100)", "cells_in_the_ending": 1, "outer_planes_before_relaxing": "ScPd, Pd₂ at 2.0 Å", "on_the_relaxed_bare_face": "each element's outermost atom lies at a depth of 0.0 Å for Pd and 0.1 Å for Sc", "note": "The lattice lengths are the unstrained crystal's, and the bare levels the strained film's.", "bare_work_function_eV": 4.13}, "fit": "2 cells of ScPd₃(100) on 1 of RuS₂(100), with [01-1] along [010], in 31.6 Å² and 72 atoms; the film is strained by +0.2% and +0.2% in the plane and +0.0% along its normal", "values": {"electron_barrier_eV": 0.17, "hole_barrier_eV": 1.58, "work_of_separation_J_per_m2": 2.46, "shortest_distance_across_A": 2.36, "interface_dipole_eV": -0.4}, "standard_errors": {"electron_barrier_eV": 0.2, "hole_barrier_eV": 0.2, "interface_dipole_eV": 0.2}, "definitions": {"electron_barrier_eV": "The substrate's conduction edge less the Fermi level.", "hole_barrier_eV": "The Fermi level less the substrate's valence edge.", "work_of_separation_J_per_m2": "The energy to part the interface into two relaxed slabs, with the film still strained.", "shortest_distance_across_A": "The shortest distance between an atom of the substrate and one of the film.", "interface_dipole_eV": "How far joining raises the film's levels against the substrate's, from where a common vacuum level puts them.", "standard_errors": "Rough allowances for tied endings, a field in a slab, charge in r²SCAN's bands or a semimetal's gap on the k-mesh. They aren't statistical, and leave out the method's own error."}, "search": ["the learned potential PET-MAD, with D3's dispersion, relaxed 32 placings of 2 pairs of endings, and has a work of separation of 2.72 J/m² for this one", "RuS₂ ends, before relaxing and in one cell of its face, in S₂, Ru₂ at 0.6 Å, S₂ at 1.3 Å, S₂ at 2.8 Å", "ScPd₃ ends, before relaxing and in one cell of its face, in ScPd, Pd₂ at 2.0 Å"], "other_endings": ["in the same DFT with ScPd₃ ending in Pd₂, ScPd at 2.0 Å, which ranks 0.40 J/m² behind: electron barrier 0.17 eV, hole barrier 1.58 eV, dipole +0.27 eV and work of separation 2.06 J/m², with a bare work function of 4.80 eV for ScPd₃ and Pd–S nearest across (its joined cell's furthest atom, of Pd, moved 0.18 Å; less sure, for charge in r²SCAN's own bands)"], "bonding": "shortest distance across 2.36 Å (Pd–S, the film's atom first); contacts within 1.17 times their covalent radii and 0.7 Å of both atoms' shortest: Pd–S 6.3 per nm² at 2.36 Å, Sc–S 19.0 per nm² at 2.68–3.18 Å, Pd–Ru 6.3 per nm² at 2.78–2.79 Å, Sc–Ru 6.3 per nm² at 3.05 Å", "structure": {"cell_A": [[5.618, 0.0, 0.0], [0.0, 5.618, 0.0], [0.0, 0.0, 46.08]], "symbols": "S S Ru Ru S S S S Ru Ru S S S S Ru Ru S S S S Ru Ru S S S S Ru Ru S S S S Ru Ru S S S S Ru Ru S S S S Ru Ru S S Pd Pd Sc Pd Pd Pd Sc Pd Pd Pd Sc Pd Pd Pd Sc Pd Pd Pd Sc Pd Pd Pd Sc Pd", "substrate_atoms": 48, "positions_from_the_learned_potential_A": [[3.44, 3.38, 6.79], [4.99, 0.56, 6.78], [5.59, 2.7, 7.48], [2.85, 5.5, 7.49], [2.18, 2.1, 7.99], [0.63, 4.91, 7.99], [3.43, 4.97, 9.56], [5.0, 2.16, 9.55], [5.61, 5.61, 10.2], [2.82, 2.8, 10.2], [2.17, 0.63, 10.84], [0.64, 3.44, 10.84], [3.44, 3.44, 12.38], [4.99, 0.63, 12.38], [0.0, 2.81, 13.01], [2.81, 0.0, 13.01], [2.18, 2.18, 13.64], [0.63, 4.99, 13.64], [3.44, 4.99, 15.19], [4.99, 2.18, 15.19], [0.0, 0.0, 15.82], [2.81, 2.81, 15.82], [2.18, 0.63, 16.45], [0.63, 3.44, 16.45], [3.44, 3.44, 18.0], [4.99, 0.63, 18.0], [0.0, 2.81, 18.63], [2.81, 0.0, 18.63], [2.18, 2.18, 19.26], [0.63, 4.99, 19.26], [3.44, 4.99, 20.81], [4.99, 2.18, 20.81], [0.0, 0.0, 21.44], [2.81, 2.81, 21.44], [2.18, 0.63, 22.06], [0.63, 3.44, 22.06], [3.43, 3.44, 23.61], [4.99, 0.63, 23.61], [5.61, 2.8, 24.26], [2.81, 5.61, 24.26], [2.16, 2.18, 24.87], [0.64, 4.99, 24.87], [3.52, 4.89, 26.4], [4.9, 2.08, 26.4], [5.6, 5.6, 27.0], [2.82, 2.79, 27.01], [2.04, 0.78, 27.74], [0.76, 3.58, 27.73], [1.41, 0.46, 39.3], [4.21, 0.45, 39.3], [0.0, 1.86, 37.45], [0.0, 4.67, 37.37], [1.4, 0.46, 35.42], [4.21, 0.45, 35.42], [0.02, 1.86, 33.47], [5.61, 4.66, 33.47], [1.4, 0.47, 31.52], [4.21, 0.44, 31.51], [5.51, 1.82, 29.39], [0.01, 4.7, 29.66], [4.22, 3.26, 39.3], [1.41, 3.26, 39.3], [2.81, 4.67, 37.45], [2.81, 1.86, 37.37], [4.21, 3.26, 35.42], [1.4, 3.26, 35.42], [2.8, 4.67, 33.48], [2.82, 1.86, 33.47], [4.22, 3.26, 31.51], [1.41, 3.28, 31.52], [2.93, 4.63, 29.37], [2.81, 1.89, 29.67]], "relaxed_positions_A": [[3.44, 3.38, 6.79], [4.99, 0.56, 6.78], [5.59, 2.7, 7.48], [2.85, 5.5, 7.49], [2.18, 2.1, 7.99], [0.63, 4.91, 7.99], [3.43, 4.97, 9.56], [5.0, 2.16, 9.55], [5.61, 5.61, 10.2], [2.82, 2.8, 10.2], [2.17, 0.63, 10.84], [0.64, 3.44, 10.84], [3.44, 3.44, 12.38], [4.99, 0.63, 12.38], [0.0, 2.81, 13.01], [2.81, 0.0, 13.01], [2.18, 2.18, 13.64], [0.63, 4.99, 13.64], [3.44, 4.99, 15.19], [4.99, 2.18, 15.19], [0.0, 0.0, 15.82], [2.81, 2.81, 15.82], [2.18, 0.63, 16.45], [0.63, 3.44, 16.45], [3.44, 3.44, 18.0], [4.99, 0.63, 18.0], [0.0, 2.81, 18.63], [2.81, 0.0, 18.63], [2.18, 2.18, 19.26], [0.63, 4.99, 19.26], [3.44, 4.99, 20.81], [4.99, 2.18, 20.81], [0.0, 0.0, 21.44], [2.81, 2.81, 21.44], [2.18, 0.63, 22.06], [0.63, 3.44, 22.06], [3.44, 3.45, 23.6], [4.99, 0.64, 23.6], [5.62, 2.81, 24.24], [2.81, 5.62, 24.24], [2.17, 2.21, 24.86], [0.64, 5.02, 24.86], [3.49, 4.94, 26.44], [4.93, 2.13, 26.44], [5.62, 5.61, 27.04], [2.81, 2.8, 27.03], [2.1, 0.71, 27.66], [0.71, 3.52, 27.66], [1.41, 0.36, 39.33], [4.22, 0.36, 39.33], [0.01, 1.76, 37.48], [0.01, 4.57, 37.4], [1.41, 0.36, 35.45], [4.22, 0.36, 35.45], [0.01, 1.77, 33.52], [5.62, 4.57, 33.48], [1.41, 0.38, 31.51], [4.22, 0.36, 31.51], [5.56, 1.76, 29.53], [-0.0, 4.61, 29.63], [4.22, 3.17, 39.33], [1.41, 3.17, 39.33], [2.82, 4.57, 37.48], [2.81, 1.76, 37.4], [4.22, 3.17, 35.45], [1.41, 3.17, 35.45], [2.81, 4.58, 33.53], [2.82, 1.76, 33.48], [4.21, 3.17, 31.51], [1.41, 3.19, 31.51], [2.88, 4.57, 29.52], [2.82, 1.8, 29.63]], "largest_force_eV_per_A": 0.03}, "notes_on_the_results": {"warnings": ["The Fermi level has reached r²SCAN's own conduction band, whose carriers hold it back, so the barriers are less sure. The edges are read just behind the relaxed atoms."]}, "run_times": ["structure search with the learned potential PET-MAD and D3 (72 atoms): 209 s on 16 vCPUs (AMD EPYC).", "r²SCAN+rVV10 potentials and edges of a bulk crystal in our DFT code (12 atoms): 5 s on 16 vCPUs (AMD EPYC).", "HSE06 band edges of a bulk crystal in our DFT code (12 atoms): 9 s on 16 vCPUs (AMD EPYC).", "r²SCAN+rVV10 relaxation of a slab in our DFT code, 5 runs (24 to 72 atoms): 44 to 326 s each on 16 vCPUs (AMD EPYC).", "r²SCAN+rVV10 single point of a slab in our DFT code, 5 runs (24 to 72 atoms): 21 to 150 s each on 16 vCPUs (AMD EPYC)."]}